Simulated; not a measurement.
{"property": "how strain changes a point defect's energies", "host": "silicon", "formula": "Si", "defect": "Ge on a site of Si paired with N on a site of Si", "symbol": "Ge_Si–N_Si", "method": "Plane-wave PAW DFT, in a supercell of 256 sites with one k-point away from Γ, Gaussian smearing of 0.01 eV and no symmetry, at 0 K and without vibrations, dispersion or spin–orbit coupling. Each charge starts from its own lowest site, structure and spin, which a search of many sites, rebonded shapes and random moves had found in r²SCAN and HSE06, without strain and with an older build. HSE06 relaxed the atoms to 0.005 eV/Å without strain, and to 0.01 at each strain of the series. DD-r²SCAN and r²SCAN each moved the atoms again, without strain. Each method has its own lattice and elastic constants, and its cutoff's middle is 510 eV in HSE06, 570 eV in DD-r²SCAN and 570 eV in r²SCAN. DD-r²SCAN is a dielectric-dependent global hybrid on r²SCAN, whose 8.5% of exact exchange is the inverse of r²SCAN's optical permittivity. G₀W₀ gives only the slope of the host's gap, on r²SCAN's orbitals and lattice and among 6×6×6 k-points, and warned that its gap or screening isn't converged. Each relaxed cell was searched for lower electronic states, with an open shell's net spin held. A strained one starts from the unstrained structure and magnetic order, so another form may come lower under strain. Dipoles come from the stress less the perfect supercell's, averaged over the defect's own symmetry. Charged formation energies have Kumagai and Oba's correction, with r²SCAN's static permittivity and its slope in the strain. Their dipoles take the band edge's own slope, in place of the program's estimated offset.", "known_error": "Against measurements, and as a share of their mean size, HSE06 missed the volumes of 12 dopants in Si, Ge, GaAs and diamond by 20% on average, the pressure shifts of 16 levels in Si, Ge, GaAs and InP by 19%, and the traceless dipoles of 6 defects in Si and diamond by 26%, with every clear sign right. Most of those levels' shifts are largely the band's own. No other host was checked, and so no oxide or nitride.", "definitions": "Strain and stress are positive in tension. The conventional cell's a lies along x and its b in the plane of x and y, and tensors are listed as xx, yy, zz, yz, xz and xy. The elastic dipole is minus the formation energy's slope in the strain, with the atoms' chemical potentials fixed. The relaxation volume is that energy's slope in the pressure, where 1 Å³ is 6.24 meV/GPa. It's the crystal's change of volume at a fixed number of sites. An atom's listed neighbours are only its nearest, and may leave out bonds that are over about a tenth longer. A charged defect's values depend on where its electrons go, and have the Fermi level tied to the valence band's top unless they name the conduction band. Where a strain splits either edge, dipoles and slopes take its mean, while the series takes the highest valence state and the lowest conduction one. Under biaxial strain the crystal is a film on the named plane with a free face, and under uniaxial stress a bar along the named direction with free sides, both by linear elasticity. Slopes are for the printed orientation under each equivalent plane or direction. The series takes at each sign the one that lowers the energy most, as if the defect could turn. Each charge is oriented and turned by itself, so the difference of two charges' printed slopes needn't be a level's.", "notes": [], "host_crystal": {"space_group": "Fd-3m", "a_b_c_Å": {"HSE06": [5.439, 5.439, 5.439], "DD-r²SCAN": [5.438, 5.438, 5.438], "r²SCAN": [5.444, 5.444, 5.444]}, "volume_per_atom_Å3": {"HSE06": 20.11, "DD-r²SCAN": 20.1, "r²SCAN": 20.17}, "bulk_modulus_GPa": {"HSE06": 98, "DD-r²SCAN": 99, "r²SCAN": 97}, "elastic_constants_in_HSE06_GPa": {"C11": 169, "C12": 63, "C44": 81}, "band_gap_eV": {"HSE06": 1.14, "DD-r²SCAN": 1.13, "r²SCAN": 0.77}, "gap_under_pressure_meV_per_GPa": {"HSE06": -17.8, "DD-r²SCAN": -17.0, "r²SCAN": -17.7, "G₀W₀": -15.4}, "dipole_to_add_per_unit_charge_for_the_conduction_band_in_HSE06_eV": [-1.7, -1.7, -1.7, 0.0, 0.0, 0.0]}, "states": [{"charge": 1, "net_spin_μB": 0, "structure_in_HSE06": {"point_group_within_0.04_Å": "3m", "in_words": "One N has 3 Si at 1.96 Å and 1 Ge at 2.28 Å, and lies on a site of Si, which in the perfect crystal has 4 neighbours at a mean 2.35 Å. One Ge has 1 N at 2.28 Å and 3 Si at 2.44 Å, and lies 0.19 Å from a site of Si, which in the perfect crystal has 4 neighbours at a mean 2.35 Å. The host's other largest moves are Si by 0.36 Å, Si by 0.36 Å and Si by 0.36 Å.", "nearest_atoms_Å": ["N -0.66 0.66 -0.66", "Ge 0.66 -0.66 0.66", "Si -1.76 1.76 0.54", "Si -1.76 -0.54 -1.76", "Si 0.54 1.76 -1.76", "Si 2.11 -2.11 -0.65", "Si -0.65 -2.11 2.11", "Si 2.11 0.65 2.11"]}, "Bader_charges_and_volumes_in_HSE06": "N -2.08 e and 17.1 Å³; Ge +0.01 e and 22.2 Å³", "elastic_dipole_eV": {"HSE06": [-13.7, -13.7, -13.7, -0.8, 0.8, -0.8], "DD-r²SCAN": [-13.5, -13.5, -13.5, -0.9, 0.9, -0.9], "r²SCAN": [-12.9, -12.9, -12.9, -1.0, 1.0, -1.0]}, "relaxation_volume_Å3": {"HSE06": -22.3, "DD-r²SCAN": -21.8, "r²SCAN": -21.3}, "relaxation_volume_with_the_Fermi_level_at_the_conduction_band_Å3": {"HSE06": -25.2, "DD-r²SCAN": -24.5, "r²SCAN": -24.1}, "slopes_of_the_formation_energy": {"meV_per_%_of_biaxial_strain": {"(0 0 1), (0 1 0), (1 0 0)": {"HSE06": 172, "DD-r²SCAN": 170, "r²SCAN": 163}}, "meV_per_%_of_strain_under_uniaxial_stress": {"[1 1 0], [1 0 -1], [0 1 1]": {"HSE06": 89, "DD-r²SCAN": 89, "r²SCAN": 87}, "[1 -1 0], [1 0 1], [0 1 -1]": {"HSE06": 72, "DD-r²SCAN": 70, "r²SCAN": 66}}}}, {"charge": 0, "net_spin_μB": 1, "structure_in_HSE06": {"point_group_within_0.04_Å": "3m", "in_words": "One N has 3 Si at 1.84 Å, and lies 0.58 Å from a site of Si, which in the perfect crystal has 4 neighbours at a mean 2.35 Å. One Ge has 3 Si at 2.37 Å, and lies on a site of Si, which in the perfect crystal has 4 neighbours at a mean 2.35 Å. The host's other largest moves are Si by 0.40 Å, Si by 0.40 Å and Si by 0.40 Å. The largest moments, in μB, are 0.45 on Ge.", "nearest_atoms_Å": ["Ge -0.89 0.89 0.89", "N 0.89 -0.89 -0.89", "Si -0.47 -1.77 -1.77", "Si 1.77 0.47 -1.77", "Si 1.77 -1.77 0.47", "Si 0.56 2.22 2.22", "Si -2.22 2.22 -0.56", "Si -2.22 -0.56 2.22"]}, "Bader_charges_and_volumes_in_HSE06": "N -2.28 e and 18.1 Å³; Ge -0.33 e and 25.7 Å³", "elastic_dipole_eV": {"HSE06": [-10.6, -10.6, -10.6, 5.4, -5.4, -5.4], "DD-r²SCAN": [-10.6, -10.6, -10.6, 5.4, -5.4, -5.4], "r²SCAN": [-10.4, -10.4, -10.4, 5.3, -5.3, -5.3]}, "relaxation_volume_Å3": {"HSE06": -17.3, "DD-r²SCAN": -17.2, "r²SCAN": -17.2}, "slopes_of_the_formation_energy": {"meV_per_%_of_biaxial_strain": {"(0 0 1), (0 1 0), (1 0 0)": {"HSE06": 133, "DD-r²SCAN": 134, "r²SCAN": 132}}, "meV_per_%_of_strain_under_uniaxial_stress": {"[1 1 0], [1 0 1], [0 1 -1]": {"HSE06": 120, "DD-r²SCAN": 121, "r²SCAN": 118}, "[1 -1 0], [1 0 -1], [0 1 1]": {"HSE06": 5, "DD-r²SCAN": 5, "r²SCAN": 6}}}}, {"charge": -1, "net_spin_μB": 0, "structure_in_HSE06": {"point_group_within_0.04_Å": "3m", "in_words": "One N has 3 Si at 1.82 Å, and lies 0.81 Å from a site of Si, which in the perfect crystal has 4 neighbours at a mean 2.35 Å. One Ge has 3 Si at 2.39 Å, and lies 0.16 Å from a site of Si, which in the perfect crystal has 4 neighbours at a mean 2.35 Å. The host's other largest moves are Si by 0.41 Å, Si by 0.41 Å and Si by 0.41 Å.", "nearest_atoms_Å": ["Ge -0.87 0.87 0.87", "N 0.87 -0.87 -0.87", "Si -0.59 -1.63 -1.63", "Si 1.63 0.59 -1.63", "Si 1.63 -1.63 0.59", "Si 0.32 2.33 2.33", "Si -2.33 2.33 -0.32", "Si -2.33 -0.32 2.33"]}, "Bader_charges_and_volumes_in_HSE06": "N -2.31 e and 17.1 Å³; Ge -0.22 e and 24.5 Å³", "elastic_dipole_eV": {"HSE06": [-12.3, -12.3, -12.3, 7.0, -7.0, -7.0], "DD-r²SCAN": [-12.2, -12.2, -12.2, 7.1, -7.1, -7.1], "r²SCAN": [-11.9, -11.9, -11.9, 6.9, -6.9, -6.9]}, "relaxation_volume_Å3": {"HSE06": -20.1, "DD-r²SCAN": -19.7, "r²SCAN": -19.7}, "relaxation_volume_with_the_Fermi_level_at_the_conduction_band_Å3": {"HSE06": -17.2, "DD-r²SCAN": -17.0, "r²SCAN": -16.9}, "slopes_of_the_formation_energy": {"meV_per_%_of_biaxial_strain": {"(0 0 1), (0 1 0), (1 0 0)": {"HSE06": 154, "DD-r²SCAN": 154, "r²SCAN": 151}}, "meV_per_%_of_strain_under_uniaxial_stress": {"[1 1 0], [1 0 1], [0 1 -1]": {"HSE06": 147, "DD-r²SCAN": 148, "r²SCAN": 144}, "[1 -1 0], [1 0 -1], [0 1 1]": {"HSE06": -3, "DD-r²SCAN": -4, "r²SCAN": -3}}}}], "levels": [{"transition": "(+1/0)", "above_the_valence_band_eV": {"HSE06": 0.33, "DD-r²SCAN": 0.2, "r²SCAN": 0.03}, "growth_of_its_distance_from_the_valence_band_meV_per_GPa": {"HSE06": 31, "DD-r²SCAN": 29, "r²SCAN": 25}, "growth_of_its_distance_from_the_conduction_band_meV_per_GPa": {"HSE06": -49, "DD-r²SCAN": -46, "r²SCAN": -43}}, {"transition": "(0/-1)", "above_the_valence_band_eV": {"HSE06": 0.87, "DD-r²SCAN": 0.84, "r²SCAN": 0.62}, "growth_of_its_distance_from_the_valence_band_meV_per_GPa": {"HSE06": -17, "DD-r²SCAN": -16, "r²SCAN": -16}, "growth_of_its_distance_from_the_conduction_band_meV_per_GPa": {"HSE06": -1, "DD-r²SCAN": -1, "r²SCAN": -2}}], "agreement_of_the_methods": "Each of the defect's volumes and slopes has 3 methods. Of the 15 that aren't close to zero, they agree on every sign, and their range is a median 3% of the largest size. They agree on the order of the charges' volumes.", "series_in_HSE06": {"hydrostatic_pressure": {"volume_change_%": [-1.5, 0.0, 1.5], "pressure_GPa": [1.52, 0.0, -1.42], "band_gap_eV": [1.109, 1.136, 1.162], "charge_+1": {"change_in_formation_energy_meV": [-210, 0, 199], "the_same_at_the_conduction_band_meV": [-237, 0, 225], "mean_distance_from_N_to_its_3_nearest_Si_Å": [1.953, 1.962, 1.967], "mean_distance_from_Ge_to_its_1_nearest_N_Å": [2.241, 2.278, 2.328]}, "charge_0": {"change_in_formation_energy_meV": [-165, 0, 154], "mean_distance_from_N_to_its_3_nearest_Si_Å": [1.833, 1.839, 1.846], "mean_distance_from_Ge_to_its_3_nearest_Si_Å": [2.363, 2.371, 2.379]}, "charge_-1": {"change_in_formation_energy_meV": [-191, 0, 178], "mean_distance_from_N_to_its_3_nearest_Si_Å": [1.813, 1.82, 1.827], "mean_distance_from_Ge_to_its_3_nearest_Si_Å": [2.379, 2.388, 2.398]}, "(+1/0)_above_the_valence_band_eV": [0.378, 0.333, 0.288], "(0/-1)_above_the_valence_band_eV": [0.84, 0.866, 0.891]}, "biaxial_strain_on_(0 0 1)_unless_another_is_named": {"strain_%": [-2.0, -1.0, 0.0, 1.0, 2.0], "stress_GPa": [-3.92, -1.9, 0.0, 1.8, 3.49], "volume_change_per_unit_strain": 1.26, "band_gap_eV": [0.89, 1.015, 1.136, 0.965, 0.8], "rise_of_the_valence_top_beyond_its_mean_slope_meV": [97, 46, 0, 86, 169], "what_spin–orbit_coupling_would_add_to_that_rise_meV": [0, 0, 0, -14, -15], "charge_+1": {"change_in_formation_energy_meV": [-274, -132, 0, 250, 484], "the_same_at_the_conduction_band_meV": [-520, -253, 0, 79, 148], "mean_distance_from_N_to_its_3_nearest_Si_Å": [1.948, 1.955, 1.962, 1.967, 1.966], "mean_distance_from_Ge_to_its_1_nearest_N_Å": [2.216, 2.247, 2.278, 2.315, 2.395]}, "charge_0": {"change_in_formation_energy_meV": [-308, -144, 0, 124, 230], "mean_distance_from_N_to_its_3_nearest_Si_Å": [1.829, 1.834, 1.839, 1.844, 1.85], "mean_distance_from_Ge_to_its_3_nearest_Si_Å": [2.358, 2.364, 2.371, 2.378, 2.386]}, "charge_-1": {"change_in_formation_energy_meV": [-485, -218, 0, 54, 86], "mean_distance_from_N_to_its_3_nearest_Si_Å": [1.808, 1.814, 1.82, 1.826, 1.832], "mean_distance_from_Ge_to_its_3_nearest_Si_Å": [2.379, 2.381, 2.388, 2.397, 2.407]}, "(+1/0)_above_the_valence_band_eV": [0.298, 0.322, 0.333, 0.207, 0.08], "(0/-1)_above_the_valence_band_eV": [0.69, 0.792, 0.866, 0.797, 0.722]}, "uniaxial_stress_along_[1 1 0]_unless_another_is_named": {"strain_%": [-1.0, 0.0, 1.0], "stress_GPa": [-1.76, 0.0, 1.7], "volume_change_per_unit_strain": 0.59, "band_gap_eV": [1.027, 1.136, 1.048], "rise_of_the_valence_top_beyond_its_mean_slope_meV": [74, 0, 40], "what_spin–orbit_coupling_would_add_to_that_rise_meV": [-13, 0, -5], "charge_+1": {"direction": ["[1 1 0]", null, "[1 -1 0]"], "change_in_formation_energy_meV": [-16, 0, 108], "the_same_at_the_conduction_band_meV": [-125, 0, 20], "mean_distance_from_N_to_its_3_nearest_Si_Å": [1.955, 1.962, 1.961], "mean_distance_from_Ge_to_its_1_nearest_N_Å": [2.283, 2.278, 2.313]}, "charge_0": {"direction": ["[1 1 0]", null, "[1 -1 0]"], "change_in_formation_energy_meV": [-122, 0, -1], "mean_distance_from_N_to_its_3_nearest_Si_Å": [1.834, 1.839, 1.839], "mean_distance_from_Ge_to_its_3_nearest_Si_Å": [2.365, 2.371, 2.372]}, "charge_-1": {"direction": ["[1 1 0]", null, "[1 -1 0]"], "change_in_formation_energy_meV": [-224, 0, -51], "mean_distance_from_N_to_its_3_nearest_Si_Å": [1.816, 1.82, 1.821], "mean_distance_from_Ge_to_its_3_nearest_Si_Å": [2.383, 2.388, 2.392]}, "(+1/0)_above_the_valence_band_eV": [0.228, 0.333, 0.224], "(0/-1)_above_the_valence_band_eV": [0.764, 0.866, 0.816]}}, "run_times": ["HSE06 relaxation and search for lower states of the perfect supercell, in the DFT code (256 atoms): 48 s on one H200.", "HSE06 relaxation and search for lower states, in the DFT code, 3 runs (256 atoms): 47 to 50 s each on one H200.", "HSE06 relaxations and searches for lower states under strain of the perfect supercell, in the DFT code, 4 runs (256 atoms): 83 to 147 s each on one H200.", "HSE06 relaxations and searches for lower states under strain, in the DFT code, 3 runs (256 atoms): 329 to 344 s each on one H200.", "DD-r²SCAN relaxation and search for lower states of the perfect supercell, in the DFT code (256 atoms): 62 s on one H200.", "DD-r²SCAN relaxation and search for lower states, in the DFT code, 3 runs (256 atoms): 58 to 64 s each on one H200.", "r²SCAN relaxation and search for lower states of the perfect supercell, in the DFT code (256 atoms): 229 s on 16 vCPUs (AMD EPYC).", "r²SCAN relaxation and search for lower states, in the DFT code, 3 runs (256 atoms): 326 to 1,224 s each on 16 vCPUs (AMD EPYC, Intel Xeon)."]}